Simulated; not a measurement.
{"formula": "Ca2MgRh3", "space_group": "P6_3/mmc", "property": "orbital make-up of the electronic states", "method": {"name": "r²SCAN, with Löwdin's projections of the states", "program": "our DFT code", "known_error": "In our tests on 61 crystals, our DFT code and VASP agreed within 0.05 eV on a centre and 1 point on a share nine times in ten, but another choice of orbitals often changes a share by 10 to 60% of itself, and typically moves a centre by 0.1 eV, or by 0.3 for an early metal's d and 0.7 for a metal's p."}, "notes": ["Our DFT code projects the states on free atoms' orbitals, made orthogonal by Löwdin's method, and our own script averages over energy, so counts and shares are approximate.", "A shell's centre is the mean energy of the middle 80% of its filled states, over all its element's atoms, and its marks are the means around their 10% and 90% points. Its count includes its share of the bonds, so a formally empty shell has one too.", "Energies are from the Fermi level, and states are counted down to −12 eV. A shell may have gaps between its marks, so its centre is a mean and needn't be a level. Weight in a distant band can pull a mark far out, and the centre too.", "Densities of states are of both spins, and are converged to about 5%, except beside narrow peaks and in dips. Those at the Fermi level are averaged over about 0.1 eV, so beside a steep edge they take in its tail.", "The rest of the states lies in shells that aren't named, such as most elements' outer s, or in no orbital, as between the atoms. Most metals' empty p shells aren't projected on, so their neighbours' counts and shares take in part of that weight.", "The empty d shell of Ca is projected on for the shares, and not for the counts.", "The d shell of Ca is wide enough to take in part of the neighbours' states, so its weight at the Fermi level can be too high."], "values": {"filled_shells": {"Rh 4d": {"electrons_per_atom": 8.7, "centre_eV": -1.92, "lower_mark_eV": -3.3, "upper_mark_eV": -0.4}}, "states_at_the_fermi_level_per_eV_per_atom": 0.51, "mean_states_per_eV_per_atom_in_ranges_from_the_fermi_level": {"−1.5 to 0 eV": 1.2, "−0.3 to 0 eV": 1.11, "0 to 0.3 eV": 0.43, "0 to 1.5 eV": 0.48}, "shares_at_the_fermi_level_percent": {"Rh 4d": 75, "Ca 3d": 9, "the rest": 16}, "states_at_the_fermi_level_per_eV_per_atom_of_its_element": {"Ca 3d": 0.14, "Rh 4d": 0.77}}, "structure": {"cell": {"a": 5.521, "c": 8.409}, "sites": [["Ca", "4f", "1/3", "2/3", 0.0684], ["Mg", "2a", 0, 0, 0], ["Rh", "6h", 0.8273, 0.6546, 0.25]], "relaxed_in": "r²SCAN", "starting_structure": "a guess, made by putting other elements into another crystal's structure, and relaxing or resizing it with learned potentials"}, "ground_state": {"method": "r²SCAN", "program": "our DFT code", "energy_above_hull_meV_per_atom": 5, "magnetic_order": "none"}, "notes_on_the_results": {"notes": ["Within 1.5 eV of the Fermi level the density of states, per eV and atom and averaged over about 0.1 eV, is highest (1.74) at the lower end of that range. Within 1.5 eV of the Fermi level it is lowest (0.33) at +1.35 eV."]}, "run_times": {"this_property": ["Our DFT code, r²SCAN single point with density of states, 2 runs (12 atoms, 320 k-points, 1,568-point k-mesh for the density of states): 17 to 24 s each on 16 vCPUs.", "Of these, the runs added for the analysis of the shells (methods run: r²SCAN) used 4.5 vCPU-minutes.", "Of these, the runs added for the analysis of the Fermi level (methods run: r²SCAN) used 6.4 vCPU-minutes.", "A calculation may also rest on runs that weren't added for it."]}}